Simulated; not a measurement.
{"material": "amorphous Si₄₂Al₃₅Y₂₃ oxynitride with 11% N", "family": "silicate, aluminate and oxynitride glasses", "design": {"Al": 35, "Mg": 0, "Sr": 0, "La": 0, "Y": 23, "Sc": 0, "Ta": 0, "Ti": 0, "nitrogen": 11}, "nominal_atomic_percent": {"Si": 16.02, "Al": 13.35, "Y": 8.78, "O": 55.04, "N": 6.8}, "method": "One small cell of this glass, which a learned potential quenched from the melt. r²SCAN in the DFT code relaxed the atoms without spin, in a cell whose volume the potential had set, and HSE06 was run on the result. A gap lies between a cell's highest filled and lowest empty levels at Γ, so tail and defect states count. The formation energy is from the elements' crystals and O₂ and N₂ molecules, with no correction. The quench is many orders of magnitude faster than any real melt's, and the glass has no hydrogen or pores, so a deposited film may be denser or lighter. This composition may crystallise, unmix or lose nitrogen when it is really melted.", "check_against_measurements": "None of these values has been checked against measurements.", "atoms_in_the_cell": {"Al": 11, "N": 6, "O": 44, "Si": 13, "Y": 7}, "shows_crystalline_order": false, "formation_energy_ev_per_atom": -2.945, "r2scan_gap_ev": 3.949, "hse06_gap_ev": 4.908, "relaxation": {"converged": true, "steps": 8, "energy_change_ev": -0.085, "largest_force_left_ev_per_angstrom": 0.017}, "structure_from_the_learned_potential": {"cubic_cell_side_angstrom": 10.155, "positions_angstrom": {"Al": [[8.221, 7.646, 9.659], [5.828, 9.059, 6.613], [5.096, 7.309, 9.14], [2.656, 9.383, 5.785], [5.852, 4.251, 6.29], [8.645, 5.946, 6.705], [0.978, 6.191, 4.652], [4.06, 5.593, 3.769], [3.795, 6.742, 6.244], [1.502, 1.032, 1.097], [9.313, 9.819, 1.542]], "N": [[7.081, 8.355, 5.286], [0.783, 7.056, 2.998], [4.449, 0.004, 5.919], [8.391, 9.421, 10.143], [3.893, 5.207, 2.037], [2.105, 0.649, 6.849]], "O": [[9.199, 4.329, 6.783], [6.914, 9.868, 7.832], [4.165, 1.041, 8.638], [6.58, 2.751, 5.381], [0.484, 4.498, 4.624], [1.821, 4.333, 6.754], [7.445, 3.51, 3.003], [9.737, 4.717, 1.919], [5.195, 4.426, 4.501], [3.044, 7.793, 1.774], [3.971, 2.714, 6.758], [4.923, 6.927, 4.726], [5.993, 0.591, 0.177], [9.694, 0.277, 7.603], [6.306, 10.008, 3.255], [2.468, 7.848, 6.491], [2.73, 5.955, 4.835], [9.846, 1.368, 1.692], [4.976, 2.377, 3.003], [0.375, 2.651, 7.791], [6.13, 3.689, 0.245], [8.566, 4.201, 9.724], [7.779, 1.831, 9.041], [4.312, 5.119, 7.006], [8.245, 0.404, 5.18], [1.255, 1.099, 9.523], [8.767, 9.161, 3.057], [9.841, 6.837, 5.709], [7.017, 5.723, 5.9], [7.039, 6.405, 3.234], [5.116, 7.59, 7.346], [4.415, 8.79, 9.715], [10.065, 2.318, 5.362], [3.504, 0.704, 1.089], [1.519, 5.856, 0.642], [2.895, 3.721, 9.067], [2.39, 9.25, 3.945], [3.836, 6.271, 9.722], [1.032, 9.468, 1.657], [1.829, 2.76, 1.44], [6.639, 6.878, 9.914], [8.605, 7.193, 7.975], [6.694, 3.705, 7.758], [9.181, 6.859, 0.776]], "Si": [[1.783, 8.372, 2.647], [3.204, 3.981, 7.511], [7.237, 3.403, 9.252], [7.301, 0.272, 9.379], [7.591, 9.55, 4.073], [4.457, 0.168, 9.979], [3.737, 1.108, 7.061], [6.108, 3.177, 3.861], [6.579, 6.829, 4.694], [3.137, 6.3, 1.007], [0.23, 6.189, 1.648], [0.426, 3.693, 6.138], [0.894, 1.086, 7.94]], "Y": [[9.105, 8.791, 6.452], [0.667, 3.635, 9.9], [9.668, 2.955, 3.219], [8.276, 2.001, 6.706], [7.398, 5.311, 1.405], [4.362, 0.344, 3.374], [4.019, 3.272, 0.95]]}}, "structure_relaxed_by_dft": {"cubic_cell_side_angstrom": 10.155, "positions_angstrom": {"Al": [[8.211, 7.654, 9.663], [5.844, 9.057, 6.626], [5.091, 7.316, 9.148], [2.701, 9.404, 5.788], [5.843, 4.228, 6.29], [8.639, 5.936, 6.704], [0.966, 6.172, 4.638], [4.048, 5.593, 3.777], [3.782, 6.767, 6.239], [1.489, 1.032, 1.073], [9.305, 9.808, 1.556]], "N": [[7.098, 8.335, 5.311], [0.781, 7.066, 3.008], [4.479, 0.013, 5.919], [8.387, 9.421, 0.001], [3.895, 5.199, 2.045], [2.133, 0.671, 6.848]], "O": [[9.197, 4.321, 6.747], [6.89, 9.861, 7.869], [4.171, 1.057, 8.643], [6.589, 2.738, 5.364], [0.483, 4.483, 4.594], [1.838, 4.296, 6.691], [7.404, 3.509, 2.975], [9.719, 4.736, 1.937], [5.175, 4.409, 4.505], [3.066, 7.783, 1.817], [4.027, 2.726, 6.763], [4.921, 6.931, 4.732], [5.982, 0.603, 0.203], [9.712, 0.287, 7.582], [6.317, 9.98, 3.256], [2.464, 7.884, 6.491], [2.721, 5.98, 4.839], [9.853, 1.356, 1.687], [4.965, 2.37, 2.996], [0.385, 2.664, 7.759], [6.125, 3.702, 0.232], [8.567, 4.194, 9.729], [7.783, 1.828, 9.057], [4.299, 5.134, 7.003], [8.217, 0.389, 5.209], [1.241, 1.14, 9.504], [8.774, 9.165, 3.084], [9.843, 6.823, 5.708], [7.003, 5.704, 5.912], [7.044, 6.405, 3.254], [5.098, 7.604, 7.357], [4.406, 8.801, 9.709], [10.051, 2.304, 5.332], [3.49, 0.707, 1.084], [1.52, 5.864, 0.668], [2.886, 3.731, 9.044], [2.411, 9.273, 3.937], [3.84, 6.276, 9.741], [1.038, 9.458, 1.647], [1.836, 2.761, 1.416], [6.634, 6.884, 9.925], [8.59, 7.189, 7.973], [6.702, 3.686, 7.756], [9.18, 6.87, 0.781]], "Si": [[1.789, 8.38, 2.659], [3.206, 3.979, 7.483], [7.239, 3.398, 9.258], [7.292, 0.276, 9.403], [7.587, 9.528, 4.105], [4.456, 0.175, 9.981], [3.766, 1.116, 7.061], [6.092, 3.177, 3.86], [6.579, 6.817, 4.711], [3.142, 6.306, 1.024], [0.22, 6.199, 1.661], [0.42, 3.672, 6.105], [0.901, 1.104, 7.922]], "Y": [[9.132, 8.763, 6.478], [0.677, 3.624, 9.878], [9.628, 2.962, 3.217], [8.281, 1.98, 6.704], [7.397, 5.318, 1.404], [4.388, 0.327, 3.325], [4.023, 3.268, 0.949]]}}, "run_times": ["a learned potential's quench at 7 K/ps in LAMMPS, 4 melts to a run, 4 runs (401 atoms): 2,898 to 6,340 s each on 4 vCPUs (AMD EPYC).", "a learned potential's quench of 6 small cells in LAMMPS (81 atoms): 356 s on 4 vCPUs (AMD EPYC).", "r²SCAN relaxation, 6 runs (79 to 81 atoms): 26 to 71 s each on 16 vCPUs (Intel Xeon).", "r²SCAN single point, 6 runs (79 to 81 atoms): 6 to 17 s each on 16 vCPUs (Intel Xeon).", "HSE06 single point, 6 runs (79 to 81 atoms): 16 to 30 s each on 16 vCPUs (Intel Xeon)."]}